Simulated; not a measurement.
{"material": "Pnma PdSi(101) on P-4m2 InGaAs₂(112) [zincblende (110)]", "family": "metals on semiconductors and insulators", "design": {"substrate": "InGaAs2", "film": "PdSi", "fit": 1}, "method": "One abrupt interface between two stoichiometric slabs in vacuum, at 0 K, with the film strained to the substrate. Indices are on the axes of each space group's standard setting. Each crystal was relaxed beforehand in r²SCAN+rVV10 in VASP. The learned potential PET-MAD ranked its faces and endings, and with D3 chose the arrangement, and but for magnetic metals and some other magnets set the film's thinning and inner displacements and each slab's far face, which DFT holds as they are. r²SCAN+rVV10 in our DFT code (PAW, 480 eV, dipole correction) relaxed up to 6 Å on each side of the interface, and the same atoms of each slab alone, for up to three pairs of endings. The values are those of the pair with the highest work of separation less the cost of its two cuts, which is the potential's less what the bare slabs gain in DFT. Band edges are those of the unstrained bulk crystals in HSE06, plus any spin–orbit shift from r²SCAN in VASP, lined up by the atoms' potentials in each slab's middle, and followed to the interface along any field there.", "check_against_measurements": {"summary": "The barriers were compared with published measurements on 249 pairs, whatever face was measured and with a pair's two barriers related by its measured gap, and were 0.45 eV off for electrons and 0.53 for holes (root mean square), with the largest misses on wide gaps. Their differences between two substrates under one metal beat predicting none, though for electrons only narrowly without the gaps of over 5 eV, but those between two metals on one substrate didn't: they were 0.44 eV off against 0.38, though 70% of those measured at 0.2 eV or more had the right sign. The works were compared with those of 62 pairs, mostly from liquid drops on ceramics or glass and then raised by 28% (the median by which the solid metals' calculated surface energies exceed their liquids' measured surface tensions), and were 0.76 J/m² too high on average, most of all on nitrides, SiC and diamond, and their differences were worse than predicting none (1.04 against 0.54 J/m²). The dipole is unchecked. Where two metals' barriers were calculated to differ by 0.65 eV or more, the measured difference was typically a third of that, so a ranking of metals is the calculation's, and may not hold in real contacts. The 25 electron barriers that were calculated at 0.6 eV or less, with 1.5 eV or more for holes, were 0.5 eV too low on average. About a fifth of the library was added after this comparison: most of its magnets, ordered alloys and semimetals, every crystal of over 24 atoms, and those with Pr, Nd or a noble gas. Eleven electron barriers with those metals, seven of them Cr's, were then 0.77 eV off, or 0.43 without Cr on BN, which was 2.2 eV too low. Three more were stopped unfinished.", "properties": {"electron barrier": {"bar": "missed, with an error in a change of substrate of 0.63 eV, against a bar of 0.40 and 1.31 for predicting no change", "least_change_taken_as_resolved": "0.65 eV"}, "hole barrier": {"bar": "missed, with an error in a change of substrate of 0.80 eV, against a bar of 0.40 and 1.71 for predicting no change", "least_change_taken_as_resolved": "0.8 eV"}}, "failed": {"a barrier's change between two metals on one substrate": "an error of 0.44 eV, against a bar of 0.40 and 0.38 for predicting no change", "work of separation": "an error in a change of 1.04 J/m², against a bar of 0.45 and 0.54 for predicting no change"}}, "known_limit": "Against measurements of liquid metals on crystals with a gap, this method's works of separation did worse than predicting no change. They are those of ideal, clean faces, and can be many times the measured ones, above all on diamond, SiC and nitrides.", "warnings": ["InGaAs₂ is a small ordered cell, which stands for a crystal whose mixed atoms are usually disordered. Its gap and band edges may differ from a random one's by a few tenths of an eV.", "Nothing tests how far the two crystals would react in time, or whether this interface could be grown. Other faces, endings or oxygen contents can give very different values."], "caution": "Some of these results are doubtful; see the notes after them.", "substrate": {"formula": "InGaAs2", "space_group": "P-4m2", "lattice_lengths_A": [4.129, 4.129, 5.929], "face": "(112)", "cells_in_the_ending": 1, "outer_planes_before_relaxing": "InGaAs₂, InGaAs₂ at 2.2 Å", "on_the_relaxed_bare_face": "each element's outermost atom lies at a depth of 0.0 Å for As, 0.7 Å for In and 0.8 Å for Ga", "hse06_gap_eV": 0.56, "r2scan_rvv10_gap_without_spin_orbit_coupling_eV": 0.33, "spin_orbit_coupling_included": true, "bare_ionisation_energy_eV": 5.05, "bare_electron_affinity_eV": 4.49}, "film": {"formula": "PdSi", "space_group": "Pnma", "lattice_lengths_A": [5.599, 3.411, 6.148], "face": "(101)", "cells_in_the_ending": 1, "outer_planes_before_relaxing": "Pd₂Si, Si at 0.9 Å, Si at 1.7 Å, Pd₂Si at 2.5 Å", "on_the_relaxed_bare_face": "each element's outermost atom lies at a depth of 0.0 Å for Pd and 0.1 Å for Si", "note": "The lattice lengths are the unstrained crystal's, and the bare levels the strained film's.", "bare_work_function_eV": 4.88}, "fit": "5 cells of PdSi(101) on 3 of InGaAs₂(112), with [10-1] along [11-1], in 145.8 Å² and 252 atoms; the film is strained by +2.7% and +0.1% in the plane and −1.0% along its normal", "values": {"electron_barrier_eV": 0.13, "hole_barrier_eV": 0.43, "work_of_separation_J_per_m2": 1.24, "shortest_distance_across_A": 2.44, "interface_dipole_eV": 0.26}, "standard_errors": {"electron_barrier_eV": 0.2, "hole_barrier_eV": 0.2, "interface_dipole_eV": 0.2}, "definitions": {"electron_barrier_eV": "The substrate's conduction edge less the Fermi level.", "hole_barrier_eV": "The Fermi level less the substrate's valence edge.", "work_of_separation_J_per_m2": "The energy to part the interface into two relaxed slabs, with the film still strained.", "shortest_distance_across_A": "The shortest distance between an atom of the substrate and one of the film.", "interface_dipole_eV": "How far joining raises the film's levels against the substrate's, from where a common vacuum level puts them.", "standard_errors": "Rough allowances for tied endings, a field in a slab, charge in r²SCAN's bands or a semimetal's gap on the k-mesh. They aren't statistical, and leave out the method's own error."}, "search": ["the learned potential PET-MAD, with D3's dispersion, relaxed 32 placings, and has a work of separation of 1.30 J/m² for this one", "InGaAs₂ ends, before relaxing and in one cell of its face, in InGaAs₂, InGaAs₂ at 2.2 Å", "PdSi ends, before relaxing and in one cell of its face, in Pd₂Si, Si at 0.9 Å, Si at 1.7 Å, Pd₂Si at 2.5 Å", "InGaAs₂'s indices are on its ordered cell's axes, and its (112) is the (110) face of its parent zincblende"], "other_endings": [], "bonding": "shortest distance across 2.44 Å (Si–As, the film's atom first); contacts within 1.17 times their covalent radii and 0.7 Å of both atoms' shortest: Si–As 0.7 per nm² at 2.44 Å, Pd–As 5.5 per nm² at 2.46–3.02 Å, Pd–Ga 2.1 per nm² at 2.64–2.65 Å, Si–Ga 1.4 per nm² at 2.66–2.69 Å, Pd–In 3.4 per nm² at 2.68–3.15 Å, Si–In 2.1 per nm² at 2.71–2.93 Å", "structure": {"cell_A": [[0.0, 8.321, 0.0], [-17.517, 0.0, 0.0], [0.0, 0.0, 48.0]], "symbols": "As In Ga As As In Ga As As In Ga As As In Ga As As In Ga As As In Ga As As In Ga As As In Ga As As In Ga As As In Ga As As In Ga As As In Ga As As In Ga As As In Ga As As In Ga As As In Ga As As In Ga As As In Ga As As In Ga As As In Ga As As In Ga As As In Ga As As In Ga As As In Ga As As In Ga As As In Ga As As In Ga As As In Ga As As In Ga As As In Ga As As In Ga As As In Ga As As In Ga As Pd Pd Si Si Si Si Pd Pd Pd Pd Si Si Si Si Pd Pd Pd Pd Si Si Si Si Pd Pd Pd Pd Si Si Si Si Pd Pd Pd Pd Si Si Si Si Pd Pd Pd Pd Si Si Si Si Pd Pd Pd Pd Si Si Si Si Pd Pd Pd Pd Si Si Si Si Pd Pd Pd Pd Si Si Si Si Pd Pd Pd Pd Si Si Si Si Pd Pd Pd Pd Si Si Si Si Pd Pd Pd Pd Si Si Si Si Pd Pd Pd Pd Si Si Si Si Pd Pd Pd Pd Si Si Si Si Pd Pd Pd Pd Si Si Si Si Pd Pd", "substrate_atoms": 132, "positions_from_the_learned_potential_A": [[-7.37, 1.68, 7.18], [-12.09, 3.92, 7.92], [-6.26, 8.0, 7.98], [-7.6, 6.08, 7.34], [-10.21, 7.96, 9.52], [-8.74, 1.8, 9.45], [-8.75, 5.97, 9.53], [-10.2, 3.97, 9.69], [-7.31, 5.92, 11.57], [-11.7, 8.09, 11.69], [-11.69, 3.9, 11.68], [-7.34, 1.92, 11.71], [-10.22, 3.85, 13.66], [-8.76, 6.02, 13.74], [-8.76, 1.86, 13.74], [-10.22, 8.18, 13.83], [-7.3, 1.8, 15.74], [-5.84, 3.97, 15.82], [-11.68, 8.13, 15.82], [-7.3, 6.13, 15.91], [-10.22, 8.08, 17.82], [-8.76, 1.92, 17.9], [-8.76, 6.08, 17.9], [-10.22, 4.09, 17.99], [-7.3, 6.03, 19.9], [-11.68, 8.19, 19.98], [-5.84, 4.03, 19.98], [-7.3, 2.04, 20.07], [-10.22, 3.98, 21.98], [-8.76, 6.15, 22.06], [-8.76, 1.98, 22.06], [-10.22, 8.31, 22.15], [-7.25, 1.92, 24.0], [-11.75, 4.07, 24.07], [-11.73, 8.27, 24.08], [-7.19, 6.26, 24.13], [-10.21, 8.21, 26.04], [-8.82, 2.04, 26.01], [-8.74, 6.25, 25.97], [-10.12, 4.27, 26.06], [-7.95, 6.16, 28.32], [-11.31, 8.12, 28.39], [-11.23, 4.48, 28.2], [-7.42, 2.07, 28.17], [-1.53, 1.68, 7.18], [-6.25, 3.92, 7.92], [-0.42, 8.0, 7.98], [-1.76, 6.08, 7.34], [-4.37, 7.96, 9.52], [-2.9, 1.8, 9.45], [-2.91, 5.97, 9.53], [-4.36, 3.97, 9.69], [-1.47, 5.92, 11.57], [-5.86, 8.09, 11.69], [-5.86, 3.9, 11.68], [-1.51, 1.92, 11.71], [-4.38, 3.85, 13.66], [-2.92, 6.02, 13.74], [-2.92, 1.86, 13.74], [-4.38, 8.18, 13.83], [-1.46, 1.8, 15.74], [-0.0, 3.97, 15.82], [-5.84, 8.13, 15.82], [-1.46, 6.13, 15.91], [-4.38, 8.08, 17.82], [-2.92, 1.92, 17.9], [-2.92, 6.08, 17.9], [-4.38, 4.09, 17.99], [-1.46, 6.03, 19.9], [-5.84, 8.19, 19.98], [-0.0, 4.03, 19.98], [-1.46, 2.04, 20.07], [-4.38, 3.98, 21.98], [-2.92, 6.15, 22.06], [-2.92, 1.98, 22.06], [-4.38, 8.31, 22.15], [-1.54, 1.92, 24.14], [-5.79, 4.07, 24.16], [-5.8, 8.26, 24.15], [-1.45, 6.23, 24.27], [-4.5, 8.09, 26.28], [-3.1, 1.98, 26.3], [-2.96, 6.16, 26.23], [-4.49, 4.22, 26.43], [-1.63, 6.07, 28.32], [-6.06, 8.15, 28.42], [-6.29, 4.27, 28.14], [-1.22, 2.11, 28.08], [-13.21, 1.68, 7.18], [-0.41, 3.92, 7.92], [-12.1, 8.0, 7.98], [-13.44, 6.08, 7.34], [-16.05, 7.96, 9.52], [-14.57, 1.8, 9.45], [-14.59, 5.97, 9.53], [-16.04, 3.97, 9.69], [-13.15, 5.92, 11.57], [-0.02, 8.09, 11.69], [-0.02, 3.9, 11.68], [-13.18, 1.92, 11.71], [-16.06, 3.85, 13.66], [-14.6, 6.02, 13.74], [-14.6, 1.86, 13.74], [-16.06, 8.18, 13.83], [-13.14, 1.8, 15.74], [-11.68, 3.97, 15.82], [-0.0, 8.13, 15.82], [-13.14, 6.13, 15.91], [-16.06, 8.08, 17.82], [-14.6, 1.92, 17.9], [-14.6, 6.08, 17.9], [-16.06, 4.09, 17.99], [-13.14, 6.03, 19.9], [-0.0, 8.19, 19.98], [-11.68, 4.03, 19.98], [-13.14, 2.04, 20.07], [-16.06, 3.98, 21.98], [-14.6, 6.15, 22.06], [-14.6, 1.98, 22.06], [-16.06, 8.31, 22.15], [-13.2, 1.92, 24.11], [-17.5, 4.04, 24.17], [-0.01, 8.26, 24.18], [-13.12, 6.26, 24.19], [-16.03, 8.14, 26.23], [-14.57, 1.98, 26.37], [-14.51, 6.2, 26.21], [-15.94, 4.21, 26.31], [-13.02, 6.17, 28.16], [-17.45, 8.13, 28.46], [-0.0, 4.23, 28.14], [-12.67, 2.44, 28.24], [-1.32, 0.91, 40.82], [-17.09, 5.06, 40.81], [-1.32, 3.35, 40.76], [-1.32, 6.84, 40.21], [-17.08, 0.48, 39.32], [-17.07, 4.02, 38.7], [-1.31, 2.33, 38.41], [-17.08, 6.48, 38.37], [-1.32, 4.72, 36.88], [-17.08, 0.58, 36.88], [-1.31, 7.16, 36.66], [-1.31, 2.32, 36.05], [-17.08, 4.33, 35.2], [-17.1, 7.81, 34.63], [-1.31, 6.07, 34.38], [-17.1, 1.93, 34.37], [-1.33, 0.15, 32.82], [-17.09, 4.33, 32.84], [-1.32, 2.62, 32.58], [-1.3, 6.11, 31.96], [-17.05, 8.03, 31.15], [-17.12, 3.19, 30.55], [-1.54, 1.56, 30.45], [-17.07, 5.65, 30.37], [-4.82, 0.91, 40.82], [-3.08, 5.06, 40.81], [-4.82, 3.35, 40.76], [-4.82, 6.84, 40.21], [-3.07, 0.48, 39.32], [-3.06, 4.02, 38.7], [-4.81, 2.33, 38.41], [-3.07, 6.48, 38.37], [-4.82, 4.72, 36.88], [-3.06, 0.58, 36.88], [-4.82, 7.16, 36.66], [-4.82, 2.32, 36.05], [-3.07, 4.33, 35.2], [-3.05, 7.81, 34.63], [-4.81, 6.06, 34.4], [-3.05, 1.93, 34.37], [-4.78, 0.15, 32.94], [-3.05, 4.35, 32.83], [-4.79, 2.61, 32.61], [-4.77, 6.13, 31.98], [-3.11, 8.04, 31.04], [-3.15, 3.32, 30.49], [-4.69, 1.5, 30.45], [-3.05, 5.7, 30.36], [-8.33, 0.91, 40.82], [-6.58, 5.06, 40.81], [-8.32, 3.35, 40.76], [-8.32, 6.84, 40.21], [-6.57, 0.48, 39.32], [-6.56, 4.02, 38.7], [-8.32, 2.33, 38.41], [-6.57, 6.48, 38.37], [-8.32, 4.72, 36.88], [-6.57, 0.58, 36.88], [-8.32, 7.16, 36.66], [-8.32, 2.32, 36.05], [-6.57, 4.33, 35.2], [-6.59, 7.82, 34.6], [-8.34, 6.08, 34.35], [-6.58, 1.93, 34.36], [-8.33, 0.17, 32.81], [-6.57, 4.35, 32.84], [-8.32, 2.64, 32.59], [-8.3, 6.13, 31.93], [-6.46, 8.09, 31.17], [-6.45, 3.21, 30.59], [-8.34, 1.62, 30.44], [-6.45, 5.67, 30.39], [-11.83, 0.91, 40.82], [-10.08, 5.06, 40.81], [-11.83, 3.35, 40.76], [-11.83, 6.84, 40.21], [-10.08, 0.48, 39.32], [-10.07, 4.02, 38.7], [-11.82, 2.33, 38.41], [-10.07, 6.48, 38.37], [-11.82, 4.72, 36.88], [-10.07, 0.58, 36.88], [-11.82, 7.16, 36.66], [-11.82, 2.32, 36.05], [-10.07, 4.33, 35.2], [-10.07, 7.83, 34.58], [-11.79, 6.08, 34.34], [-10.08, 1.94, 34.35], [-11.8, 0.14, 32.8], [-10.06, 4.37, 32.78], [-11.82, 2.62, 32.55], [-11.78, 6.09, 31.83], [-10.07, 8.09, 30.96], [-10.14, 3.27, 30.49], [-11.93, 1.49, 30.43], [-9.95, 5.7, 30.2], [-15.33, 0.91, 40.82], [-13.58, 5.06, 40.81], [-15.33, 3.35, 40.76], [-15.33, 6.84, 40.21], [-13.58, 0.48, 39.32], [-13.57, 4.02, 38.7], [-15.32, 2.33, 38.41], [-13.58, 6.48, 38.37], [-15.33, 4.72, 36.88], [-13.57, 0.58, 36.88], [-15.33, 7.16, 36.66], [-15.33, 2.32, 36.05], [-13.58, 4.33, 35.2], [-13.55, 7.8, 34.59], [-15.34, 6.06, 34.41], [-13.55, 1.92, 34.35], [-15.34, 0.14, 32.94], [-13.56, 4.31, 32.82], [-15.33, 2.59, 32.62], [-15.41, 6.11, 32.01], [-13.64, 8.05, 31.08], [-13.76, 3.28, 30.27], [-15.37, 1.52, 30.49], [-13.75, 5.68, 30.45]], "relaxed_positions_A": [[-7.37, 1.68, 7.18], [-12.09, 3.92, 7.92], [-6.26, 8.0, 7.98], [-7.6, 6.08, 7.34], [-10.21, 7.96, 9.52], [-8.74, 1.8, 9.45], [-8.75, 5.97, 9.53], [-10.2, 3.97, 9.69], [-7.31, 5.92, 11.57], [-11.7, 8.09, 11.69], [-11.69, 3.9, 11.68], [-7.34, 1.92, 11.71], [-10.22, 3.85, 13.66], [-8.76, 6.02, 13.74], [-8.76, 1.86, 13.74], [-10.22, 8.18, 13.83], [-7.3, 1.8, 15.74], [-5.84, 3.97, 15.82], [-11.68, 8.13, 15.82], [-7.3, 6.13, 15.91], [-10.22, 8.08, 17.82], [-8.76, 1.92, 17.9], [-8.76, 6.08, 17.9], [-10.22, 4.09, 17.99], [-7.3, 6.03, 19.9], [-11.68, 8.19, 19.98], [-5.84, 4.03, 19.98], [-7.3, 2.04, 20.07], [-10.22, 3.98, 21.98], [-8.76, 6.15, 22.06], [-8.76, 1.98, 22.06], [-10.22, 8.31, 22.15], [-7.26, 1.92, 24.0], [-11.75, 4.07, 24.08], [-11.71, 8.29, 24.11], [-7.2, 6.27, 24.14], [-10.22, 8.25, 26.07], [-8.81, 2.1, 26.07], [-8.76, 6.29, 25.98], [-10.13, 4.31, 26.07], [-7.95, 6.16, 28.33], [-11.41, 8.14, 28.38], [-11.27, 4.54, 28.22], [-7.33, 2.02, 28.18], [-1.53, 1.68, 7.18], [-6.25, 3.92, 7.92], [-0.42, 8.0, 7.98], [-1.76, 6.08, 7.34], [-4.37, 7.96, 9.52], [-2.9, 1.8, 9.45], [-2.91, 5.97, 9.53], [-4.36, 3.97, 9.69], [-1.47, 5.92, 11.57], [-5.86, 8.09, 11.69], [-5.86, 3.9, 11.68], [-1.51, 1.92, 11.71], [-4.38, 3.85, 13.66], [-2.92, 6.02, 13.74], [-2.92, 1.86, 13.74], [-4.38, 8.18, 13.83], [-1.46, 1.8, 15.74], [0.0, 3.97, 15.82], [-5.84, 8.13, 15.82], [-1.46, 6.13, 15.91], [-4.38, 8.08, 17.82], [-2.92, 1.92, 17.9], [-2.92, 6.08, 17.9], [-4.38, 4.09, 17.99], [-1.46, 6.03, 19.9], [-5.84, 8.19, 19.98], [0.0, 4.03, 19.98], [-1.46, 2.04, 20.07], [-4.38, 3.98, 21.98], [-2.92, 6.15, 22.06], [-2.92, 1.98, 22.06], [-4.38, 8.31, 22.15], [-1.55, 1.91, 24.13], [-5.8, 4.07, 24.17], [-5.8, 8.27, 24.15], [-1.44, 6.22, 24.24], [-4.49, 8.07, 26.24], [-3.1, 1.96, 26.32], [-2.96, 6.16, 26.19], [-4.48, 4.21, 26.43], [-1.68, 6.06, 28.3], [-5.93, 8.09, 28.48], [-6.3, 4.28, 28.12], [-1.15, 2.09, 28.03], [-13.21, 1.68, 7.18], [-0.41, 3.92, 7.92], [-12.1, 8.0, 7.98], [-13.44, 6.08, 7.34], [-16.05, 7.96, 9.52], [-14.57, 1.8, 9.45], [-14.59, 5.97, 9.53], [-16.04, 3.97, 9.69], [-13.15, 5.92, 11.57], [-0.02, 8.09, 11.69], [-0.02, 3.9, 11.68], [-13.18, 1.92, 11.71], [-16.06, 3.85, 13.66], [-14.6, 6.02, 13.74], [-14.6, 1.86, 13.74], [-16.06, 8.18, 13.83], [-13.14, 1.8, 15.74], [-11.68, 3.97, 15.82], [0.0, 8.13, 15.82], [-13.14, 6.13, 15.91], [-16.06, 8.08, 17.82], [-14.6, 1.92, 17.9], [-14.6, 6.08, 17.9], [-16.06, 4.09, 17.99], [-13.14, 6.03, 19.9], [0.0, 8.19, 19.98], [-11.68, 4.03, 19.98], [-13.14, 2.04, 20.07], [-16.06, 3.98, 21.98], [-14.6, 6.15, 22.06], [-14.6, 1.98, 22.06], [-16.06, 8.31, 22.15], [-13.21, 1.91, 24.11], [-17.51, 4.02, 24.18], [-0.02, 8.27, 24.19], [-13.12, 6.28, 24.18], [-16.06, 8.12, 26.23], [-14.57, 1.96, 26.38], [-14.53, 6.21, 26.17], [-15.93, 4.21, 26.3], [-13.09, 6.18, 28.13], [-17.44, 8.07, 28.49], [0.01, 4.24, 28.16], [-12.67, 2.48, 28.24], [-1.31, 0.9, 40.85], [-17.08, 5.06, 40.84], [-1.31, 3.35, 40.79], [-1.31, 6.83, 40.23], [-17.08, 0.48, 39.34], [-17.07, 4.02, 38.72], [-1.3, 2.33, 38.43], [-17.07, 6.48, 38.39], [-1.31, 4.72, 36.9], [-17.07, 0.58, 36.9], [-1.31, 7.16, 36.68], [-1.31, 2.32, 36.07], [-17.07, 4.33, 35.23], [-17.08, 7.8, 34.65], [-1.3, 6.06, 34.39], [-17.08, 1.92, 34.4], [-1.28, 0.13, 32.82], [-17.08, 4.31, 32.87], [-1.31, 2.6, 32.63], [-1.28, 6.08, 31.95], [-16.97, 7.98, 31.17], [-17.11, 3.18, 30.57], [-1.56, 1.62, 30.44], [-17.02, 5.62, 30.36], [-4.82, 0.9, 40.85], [-3.07, 5.06, 40.84], [-4.81, 3.35, 40.79], [-4.81, 6.83, 40.23], [-3.06, 0.48, 39.34], [-3.05, 4.02, 38.72], [-4.8, 2.33, 38.43], [-3.06, 6.48, 38.39], [-4.81, 4.72, 36.9], [-3.06, 0.58, 36.9], [-4.81, 7.16, 36.68], [-4.81, 2.32, 36.07], [-3.06, 4.33, 35.23], [-3.04, 7.8, 34.64], [-4.81, 6.05, 34.43], [-3.04, 1.92, 34.38], [-4.79, 0.14, 32.97], [-3.06, 4.33, 32.84], [-4.8, 2.58, 32.65], [-4.77, 6.12, 32.01], [-3.09, 8.04, 31.11], [-3.19, 3.34, 30.48], [-4.67, 1.48, 30.49], [-3.05, 5.71, 30.38], [-8.32, 0.9, 40.85], [-6.57, 5.06, 40.84], [-8.32, 3.35, 40.79], [-8.32, 6.83, 40.23], [-6.57, 0.48, 39.34], [-6.56, 4.02, 38.72], [-8.31, 2.33, 38.43], [-6.56, 6.48, 38.39], [-8.31, 4.72, 36.9], [-6.56, 0.58, 36.9], [-8.31, 7.16, 36.68], [-8.31, 2.32, 36.07], [-6.56, 4.33, 35.23], [-6.59, 7.8, 34.63], [-8.33, 6.08, 34.38], [-6.58, 1.92, 34.38], [-8.32, 0.15, 32.8], [-6.57, 4.32, 32.85], [-8.34, 2.63, 32.59], [-8.26, 6.1, 31.94], [-6.44, 8.09, 31.17], [-6.47, 3.16, 30.57], [-8.44, 1.62, 30.42], [-6.41, 5.65, 30.38], [-11.82, 0.9, 40.85], [-10.07, 5.06, 40.84], [-11.82, 3.35, 40.79], [-11.82, 6.83, 40.23], [-10.07, 0.48, 39.34], [-10.06, 4.02, 38.72], [-11.81, 2.33, 38.43], [-10.07, 6.48, 38.39], [-11.82, 4.72, 36.9], [-10.06, 0.58, 36.9], [-11.82, 7.16, 36.68], [-11.82, 2.32, 36.07], [-10.06, 4.33, 35.23], [-10.07, 7.83, 34.59], [-11.79, 6.08, 34.35], [-10.05, 1.94, 34.36], [-11.82, 0.16, 32.83], [-10.06, 4.39, 32.81], [-11.81, 2.63, 32.57], [-11.79, 6.11, 31.83], [-10.09, 8.06, 31.0], [-10.13, 3.3, 30.56], [-11.82, 1.5, 30.42], [-9.92, 5.69, 30.19], [-15.33, 0.9, 40.85], [-13.58, 5.06, 40.84], [-15.32, 3.35, 40.79], [-15.32, 6.83, 40.23], [-13.57, 0.48, 39.34], [-13.56, 4.02, 38.72], [-15.31, 2.33, 38.43], [-13.57, 6.48, 38.39], [-15.32, 4.72, 36.9], [-13.57, 0.58, 36.9], [-15.32, 7.16, 36.68], [-15.32, 2.32, 36.07], [-13.57, 4.33, 35.23], [-13.54, 7.8, 34.61], [-15.32, 6.05, 34.44], [-13.56, 1.93, 34.37], [-15.31, 0.15, 32.97], [-13.57, 4.28, 32.83], [-15.33, 2.59, 32.61], [-15.39, 6.09, 32.04], [-13.63, 8.06, 31.09], [-13.78, 3.26, 30.27], [-15.39, 1.48, 30.5], [-13.74, 5.67, 30.45]], "largest_force_eV_per_A": 0.067}, "notes_on_the_results": {"warnings": ["The Fermi level has reached r²SCAN's own conduction band, whose carriers hold it back, so the barriers are less sure. The edges are read just behind the relaxed atoms."]}, "run_times": ["structure search with the learned potential PET-MAD and D3 (252 atoms): 465 s on 16 vCPUs (AMD EPYC).", "r²SCAN+rVV10 potentials and edges of a bulk crystal in our DFT code (4 atoms): 6 s on 16 vCPUs (AMD EPYC).", "HSE06 band edges of a bulk crystal in our DFT code (4 atoms): 7 s on 16 vCPUs (AMD EPYC).", "r²SCAN+rVV10 relaxation of a slab in our DFT code, 3 runs (120 to 252 atoms): 168 to 1,253 s each on 16 vCPUs (AMD EPYC).", "r²SCAN+rVV10 single point of a slab in our DFT code (252 atoms): 628 s on 60 vCPUs (Intel Xeon).", "r²SCAN+rVV10 single point of a slab in our DFT code, 2 runs (120 to 132 atoms): 92 to 305 s each on 16 vCPUs (AMD EPYC, Intel Xeon)."]}